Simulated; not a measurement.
{"series": "Wet etching by water, helped by NH₃, with 3 further water molecules: Si(OH)–NHSiH₃, with OH or NHSiH₃ on the centre", "what_changes": "the number of NHSiH₃ groups on the centre", "about": "These values are gathered from the members' own records, and the series may have further members that aren't given here. A pair of members is compared in the methods that have both. The methods disagree on it if two put it in opposite orders, each by more than any stated margin, and it's otherwise too close to tell if one is within that margin. Signs are counted likewise. A percentage is null where the mean size is within the margin. Agreement between methods doesn't show that they're right.", "quantities": [{"quantity": "the free-energy barrier at 25 °C, in kJ/mol, as the largest rise from the separate reactants, their complex or an intermediate", "methods_and_checks": ["Each cluster is a free molecule, whose name gives the bond that breaks after a dash, or as atoms 1 and 2 of its SMILES, and one step's rate isn't a film's etch rate. The functionals' values are def2-TZVPD single points by PySCF 2.15.1, in SMD water unless another continuum is named, on B3LYP-D4's structures, which a learned potential proposed, and with B3LYP-D4's vibrations. Any CCSD(T) is Psi4 1.11's DLPNO, with MP2's correction to the basis limit and ωB97M-V's solvation. The separate reactants are the cluster alone, and the etchant with its waters, each at 1 mol/L but for water, which is pure. Every method's barrier is along the path whose top is the lowest found by ωB97M-V, though it may start from a minimum beside that path, and every method's highest free energy is on that same path, which needn't be the lowest by the other methods. These calculations missed their check against measurements. ωB97M-V's barriers are 13 kJ/mol (17%) off on average for molecules in water, and order 49 of 53 clearly different pairs rightly, but its differences are about as far off as the measured ones are large. Against films' etch rates it's 27 kJ/mol (30%) off for Si, Ge and their compounds, and 44 (54%) too low for metals' oxides. It orders only 24 of 35 clear pairs of films rightly, and wrongly makes nitride faster than silica in dilute HF, and Ge slower than Si in H₂O₂.", "Water's own path also runs in such a bath, so a barrier above water's doesn't mean that this etchant slows the step."], "members": [{"member": "Si(OH)₃–NHSiH₃", "note": "Associative.", "ωB97M-V": 59.1, "PBE0-D3(BJ)": 60.3, "r²SCAN-D4": 55.6, "LC-ωPBE-D3(BJ)": 61.7, "ωB97M-V in C-PCM": 68.6}, {"member": "Si(NHSiH₃)(OH)₂–NHSiH₃", "note": "Associative.", "ωB97M-V": 68.5, "PBE0-D3(BJ)": 60.4, "r²SCAN-D4": 50.2, "LC-ωPBE-D3(BJ)": 64.9, "ωB97M-V in C-PCM": 73.4}, {"member": "Si(NHSiH₃)₂(OH)–NHSiH₃", "note": "Associative.", "ωB97M-V": 70.5, "PBE0-D3(BJ)": 66.2, "r²SCAN-D4": 56.3, "LC-ωPBE-D3(BJ)": 67.9, "ωB97M-V in C-PCM": 80.2}], "agreement": {"margin": 4.0, "all methods": {"on_each_member's_sign": {"agree": 3, "disagree": 0}, "on_each_pair's_order": {"agree": 0, "disagree": 1, "too_close_to_tell": 2}}, "PBE0-D3(BJ) against ωB97M-V": {"on_each_member's_sign": {"agree": 3, "disagree": 0}, "on_each_pair's_order": {"agree": 1, "disagree": 0, "too_close_to_tell": 2}, "mean_difference": -3.73, "mean_absolute_difference_as_percent_of_the_mean_size": 6.9, "mean_absolute_difference_in_changes_between_members_as_percent_of_their_mean_size": 81.6}, "r²SCAN-D4 against ωB97M-V": {"on_each_member's_sign": {"agree": 3, "disagree": 0}, "on_each_pair's_order": {"agree": 0, "disagree": 1, "too_close_to_tell": 2}, "mean_difference": -12.0, "mean_absolute_difference_as_percent_of_the_mean_size": 18.2, "mean_absolute_difference_in_changes_between_members_as_percent_of_their_mean_size": 129.8}, "LC-ωPBE-D3(BJ) against ωB97M-V": {"on_each_member's_sign": {"agree": 3, "disagree": 0}, "on_each_pair's_order": {"agree": 1, "disagree": 0, "too_close_to_tell": 2}, "mean_difference": -1.2, "mean_absolute_difference_as_percent_of_the_mean_size": 4.4, "mean_absolute_difference_in_changes_between_members_as_percent_of_their_mean_size": 54.4}, "ωB97M-V in C-PCM against ωB97M-V": {"on_each_member's_sign": {"agree": 3, "disagree": 0}, "on_each_pair's_order": {"agree": 2, "disagree": 0, "too_close_to_tell": 1}, "mean_difference": 8.03, "mean_absolute_difference_as_percent_of_the_mean_size": 12.2, "mean_absolute_difference_in_changes_between_members_as_percent_of_their_mean_size": 42.1}}}, {"quantity": "the path's highest free energy above the separate reactants at 25 °C, in kJ/mol", "methods_and_checks": ["Each cluster is a free molecule, whose name gives the bond that breaks after a dash, or as atoms 1 and 2 of its SMILES, and one step's rate isn't a film's etch rate. The functionals' values are def2-TZVPD single points by PySCF 2.15.1, in SMD water unless another continuum is named, on B3LYP-D4's structures, which a learned potential proposed, and with B3LYP-D4's vibrations. Any CCSD(T) is Psi4 1.11's DLPNO, with MP2's correction to the basis limit and ωB97M-V's solvation. The separate reactants are the cluster alone, and the etchant with its waters, each at 1 mol/L but for water, which is pure. Every method's barrier is along the path whose top is the lowest found by ωB97M-V, though it may start from a minimum beside that path, and every method's highest free energy is on that same path, which needn't be the lowest by the other methods. These calculations missed their check against measurements. ωB97M-V's barriers are 13 kJ/mol (17%) off on average for molecules in water, and order 49 of 53 clearly different pairs rightly, but its differences are about as far off as the measured ones are large. Against films' etch rates it's 27 kJ/mol (30%) off for Si, Ge and their compounds, and 44 (54%) too low for metals' oxides. It orders only 24 of 35 clear pairs of films rightly, and wrongly makes nitride faster than silica in dilute HF, and Ge slower than Si in H₂O₂.", "Water's own path also runs in such a bath, so a barrier above water's doesn't mean that this etchant slows the step."], "members": [{"member": "Si(OH)₃–NHSiH₃", "ωB97M-V": 59.1, "PBE0-D3(BJ)": 60.3, "r²SCAN-D4": 55.6, "LC-ωPBE-D3(BJ)": 61.7, "ωB97M-V in C-PCM": 68.6}, {"member": "Si(NHSiH₃)(OH)₂–NHSiH₃", "ωB97M-V": 68.5, "PBE0-D3(BJ)": 60.4, "r²SCAN-D4": 50.2, "LC-ωPBE-D3(BJ)": 64.9, "ωB97M-V in C-PCM": 73.4}, {"member": "Si(NHSiH₃)₂(OH)–NHSiH₃", "ωB97M-V": 70.5, "PBE0-D3(BJ)": 66.2, "r²SCAN-D4": 56.3, "LC-ωPBE-D3(BJ)": 67.9, "ωB97M-V in C-PCM": 80.2}], "agreement": {"margin": 4.0, "all methods": {"on_each_member's_sign": {"agree": 3, "disagree": 0}, "on_each_pair's_order": {"agree": 0, "disagree": 1, "too_close_to_tell": 2}}, "PBE0-D3(BJ) against ωB97M-V": {"on_each_member's_sign": {"agree": 3, "disagree": 0}, "on_each_pair's_order": {"agree": 1, "disagree": 0, "too_close_to_tell": 2}, "mean_difference": -3.73, "mean_absolute_difference_as_percent_of_the_mean_size": 6.9, "mean_absolute_difference_in_changes_between_members_as_percent_of_their_mean_size": 81.6}, "r²SCAN-D4 against ωB97M-V": {"on_each_member's_sign": {"agree": 3, "disagree": 0}, "on_each_pair's_order": {"agree": 0, "disagree": 1, "too_close_to_tell": 2}, "mean_difference": -12.0, "mean_absolute_difference_as_percent_of_the_mean_size": 18.2, "mean_absolute_difference_in_changes_between_members_as_percent_of_their_mean_size": 129.8}, "LC-ωPBE-D3(BJ) against ωB97M-V": {"on_each_member's_sign": {"agree": 3, "disagree": 0}, "on_each_pair's_order": {"agree": 1, "disagree": 0, "too_close_to_tell": 2}, "mean_difference": -1.2, "mean_absolute_difference_as_percent_of_the_mean_size": 4.4, "mean_absolute_difference_in_changes_between_members_as_percent_of_their_mean_size": 54.4}, "ωB97M-V in C-PCM against ωB97M-V": {"on_each_member's_sign": {"agree": 3, "disagree": 0}, "on_each_pair's_order": {"agree": 2, "disagree": 0, "too_close_to_tell": 1}, "mean_difference": 8.03, "mean_absolute_difference_as_percent_of_the_mean_size": 12.2, "mean_absolute_difference_in_changes_between_members_as_percent_of_their_mean_size": 42.1}}}]}